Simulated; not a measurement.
{"formula": "In7S10", "space_group": "R32", "property": "dielectric response", "method": {"name": "r²SCAN perturbation theory for the field, and r²SCAN+rVV10 finite displacements for the vibrations, at 0 K", "program": "dft", "known_error": "In our tests against measurements, in r²SCAN, electronic permittivities of main-group and closed-shell compounds were typically 4% too high (65 crystals), and static ones under 20 were 4% off (85, mostly measured at room temperature)."}, "notes": ["The indices and the reflectance, at normal incidence, hold well below the gap and above the vibrations, and the polarisability is by Clausius and Mossotti's relation. A single permittivity is a mean over directions, and the single index and the reflectance follow from the mean electronic permittivity. The principal indices are listed lowest first, and the birefringence is their spread.", "Tensors have x along a and y in the plane of a and b, and a Born tensor is that of the atom at its site's listed position, with a row for each direction of the field. An element's sites are numbered in the structure's order.", "The listed frequencies are harmonic, at Γ and transverse, with each degenerate set given once. Stability away from Γ wasn't calculated.", "The static permittivity is for a cell that keeps its shape, so it leaves out any part from a piezoelectric strain.", "The remaining notes are on the crystal's structure and ground state.", "The gap in r²SCAN+rVV10 is typically 20 to 30% too narrow, by our tests."], "values": {"static_permittivity": 10.7, "electronic_permittivity": 5.43, "ionic_permittivity": 5.23, "refractive_index": 2.33, "principal_refractive_indices": [2.297, 2.297, 2.392], "birefringence": 0.095, "reflectance_below_the_gap": 0.159, "electronic_polarisability_Å3_per_formula_unit": 63.6, "static_permittivity_tensor": [[9.41, 0, 0], [0, 9.41, 0], [0, 0, 13.1]], "electronic_permittivity_tensor": [[5.28, 0, 0], [0, 5.28, 0], [0, 0, 5.72]], "born_charges_e": [{"site": "In1", "mean": 2.15, "tensor": [[2.19, 0.75, 0], [-0.75, 2.19, 0], [0, 0, 2.08]]}, {"site": "In2", "mean": 2.67, "tensor": [[2.68, -0.43, 0.6], [-0.18, 2.23, 0.17], [0.07, -0.53, 3.11]]}, {"site": "In3", "mean": 2.81, "tensor": [[2.76, -0.3, 0.33], [-0.43, 2.73, 0.08], [0.18, -0.36, 2.94]]}, {"site": "S1", "mean": -2.02, "tensor": [[-2.49, -0.16, 0], [0.16, -2.49, 0], [0, 0, -1.08]]}, {"site": "S2", "mean": -1.75, "tensor": [[-1.5, 0, 0], [0, -2.18, -0.82], [0, -0.79, -1.58]]}, {"site": "S3", "mean": -1.5, "tensor": [[-1.11, 0, 0], [0, -1.33, 0.34], [0, 0.52, -2.07]]}, {"site": "S4", "mean": -1.91, "tensor": [[-2.28, -0.2, -0.22], [-0.06, -1.43, -0.18], [0.06, -0.45, -2.02]]}, {"site": "S5", "mean": -1.99, "tensor": [[-1.11, -0.61, 0.18], [-0.36, -2.32, -0.25], [0.08, -0.35, -2.54]]}], "infrared_active_frequencies_cm-1": [41, 44, 47, 52, 54, 57, 59, 63, 64, 69, 72, 73, 77, 80, 87, 92, 92, 99, 104, 105, 110, 115, 131, 223, 236, 241, 242, 246, 249, 251, 263, 263, 266, 268, 281, 289, 292, 297, 299, 305, 310, 312, 313, 321, 329, 336, 337, 346, 365, 373], "permittivity_that_each_adds": [0.86, 0.0, 0.17, 0.02, 0.41, 0.11, 0.14, 0.02, 0.21, 0.36, 0.3, 0.07, 0.0, 0.03, 0.02, 0.09, 0.05, 0.02, 0.0, 0.01, 0.0, 0.02, 0.02, 0.0, 0.0, 0.15, 0.09, 0.35, 0.0, 0.15, 0.13, 0.38, 0.0, 0.3, 0.08, 0.01, 0.17, 0.1, 0.0, 0.16, 0.0, 0.0, 0.07, 0.0, 0.06, 0.0, 0.04, 0.01, 0.04, 0.02], "other_optical_frequencies_cm-1": [43, 61, 82, 92, 117, 129, 178, 229, 243, 253, 269, 298, 306, 318, 336, 341], "highest_polar_longitudinal_frequency_cm-1": 377}, "structure": {"cell": {"a": 13.329, "c": 17.435}, "sites": [["In", "6c", 0, 0, 0.0782], ["In", "18f", -0.0034, 0.5718, 0.7475], ["In", "18f", 0.0937, 0.8954, 0.27], ["S", "6c", 0, 0, 0.3274], ["S", "9d", 0.3963, 0, 0], ["S", "9e", 0.8336, 0, 0.5], ["S", "18f", 0.0342, 0.5759, 0.3948], ["S", "18f", 0.0482, 0.1934, 0.1324]], "relaxed_in": "r²SCAN+rVV10", "starting_structure": "a guess, made by putting other elements into another crystal's structure, and relaxing or resizing it with learned potentials"}, "ground_state": {"method": "r²SCAN+rVV10", "program": "dft", "energy_above_hull_meV_per_atom": 64, "magnetic_order": "none"}, "notes_on_the_results": {"notes": ["Of the 5.23 that the ions add to the mean permittivity, 0.86 comes from the vibration at 41 cm⁻¹ (kinetic energy 58% In and 42% S). The polar vibrations' mean frequency, weighted by what each adds and taken over inverse squares, is 70 cm⁻¹.", "The lowest optical vibration's kinetic energy is 58% In and 42% S, and the highest one's 84% S and 16% In."]}, "run_times": {"this_property": ["r²SCAN+rVV10 finite-difference Γ-point phonons with their ground state (34 atoms, 3×3×3 k-mesh): 11 min on 16 vCPUs (Intel Xeon).", "r²SCAN DFPT permittivity and Born charges with their ground state (34 atoms, 3×3×3 k-mesh, further k-points of its own for the field's response): 52 s on 16 vCPUs (AMD EPYC).", "Together these used 3.2 vCPU-hours."]}}